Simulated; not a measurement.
{"series": "Guests on sites of Ag at the top of the slip by 1/6[1 1 -2] on (1 1 1) in fcc Ag", "what_changes": "the guest", "about": "These values are gathered from the members' own records, and the series may have further members that aren't given here. A pair of members is compared in the methods that have both. The methods disagree on it if two put it in opposite orders, each by more than any stated margin, and it's otherwise too close to tell if one is within that margin. Signs are counted likewise. A percentage is null where the mean size is within the margin. Agreement between methods doesn't show that they're right.", "quantities": [{"quantity": "the segregation energy on the site nearest the fault's middle, in eV", "methods_and_checks": ["Each energy is against a site far from the fault, and is negative where the fault binds the guest. r²SCAN relaxed a member in our DFT code, with plane waves and PAW, and any other functional is a single point on that structure, scaled to its own volume but for HSE06 and TASK. These segregation energies haven't been checked against measurements."], "members": [{"member": "a vacancy of Ag", "r2SCAN": -0.022, "PBEsol": -0.024, "RPBE": -0.023}, {"member": "Li on a site of Ag", "r2SCAN": 0.0, "PBEsol": -0.004, "RPBE": -0.002}, {"member": "Be on a site of Ag", "r2SCAN": -0.021, "PBEsol": -0.031, "RPBE": -0.032}, {"member": "Mg on a site of Ag", "r2SCAN": -0.003, "PBEsol": -0.014, "RPBE": -0.001}, {"member": "Al on a site of Ag", "r2SCAN": 0.006, "PBEsol": -0.013, "RPBE": 0.001}, {"member": "Si on a site of Ag", "r2SCAN": -0.039, "PBEsol": -0.058, "RPBE": -0.034}, {"member": "P on a site of Ag", "r2SCAN": -0.064, "PBEsol": -0.083, "RPBE": -0.05}, {"member": "S on a site of Ag", "r2SCAN": -0.082, "PBEsol": -0.099, "RPBE": -0.067}, {"member": "Ca on a site of Ag", "r2SCAN": -0.087, "PBEsol": -0.093, "RPBE": -0.078}, {"member": "Sc on a site of Ag", "r2SCAN": -0.006, "PBEsol": -0.009, "RPBE": -0.001}, {"member": "Ti on a site of Ag", "note": "In PBEsol the largest moments at the main sites are 0.56, 0.68, 0.58 and 0.57 μB, unlike r²SCAN's, so its energies are of another magnetic state.", "r2SCAN": 0.036, "PBEsol": 0.048, "RPBE": 0.036}, {"member": "V on a site of Ag", "r2SCAN": 0.032, "PBEsol": 0.045, "RPBE": 0.034}, {"member": "Cr on a site of Ag", "r2SCAN": 0.015, "PBEsol": 0.023, "RPBE": 0.017}, {"member": "Mn on a site of Ag", "r2SCAN": 0.016, "PBEsol": 0.021, "RPBE": 0.018}, {"member": "Fe on a site of Ag", "r2SCAN": 0.014, "PBEsol": 0.045, "RPBE": 0.019}, {"member": "Co on a site of Ag", "r2SCAN": 0.042, "PBEsol": 0.049, "RPBE": 0.036}, {"member": "Ni on a site of Ag", "r2SCAN": 0.032, "PBEsol": 0.04, "RPBE": 0.025}, {"member": "Cu on a site of Ag", "r2SCAN": 0.009, "PBEsol": 0.009, "RPBE": 0.008}, {"member": "Zn on a site of Ag", "r2SCAN": -0.005, "PBEsol": -0.014, "RPBE": -0.007}, {"member": "Ga on a site of Ag", "r2SCAN": -0.017, "PBEsol": -0.034, "RPBE": -0.018, "r2SCAN in VASP": -0.017}, {"member": "As on a site of Ag", "r2SCAN": -0.058, "PBEsol": -0.075, "RPBE": -0.041}, {"member": "Se on a site of Ag", "r2SCAN": -0.089, "PBEsol": -0.102, "RPBE": -0.067}, {"member": "Zr on a site of Ag", "r2SCAN": 0.003, "PBEsol": 0.003, "RPBE": 0.013}, {"member": "Nb on a site of Ag", "note": "In PBEsol the largest moments at the main sites are 0, 0, 0 and 0 μB, unlike r²SCAN's, so its energies are of another magnetic state.", "r2SCAN": 0.038, "PBEsol": 0.071, "RPBE": 0.05}, {"member": "Mo on a site of Ag", "note": "In PBEsol the largest moments at the main sites are 1.71, 1.95, 1.76 and 1.71 μB, unlike r²SCAN's, so its energies are of another magnetic state.", "r2SCAN": 0.018, "PBEsol": 0.07, "RPBE": 0.034}, {"member": "Ru on a site of Ag", "note": "In PBEsol the largest moments at the main sites are 0, 0, 0 and 0 μB, unlike r²SCAN's, so its energies are of another magnetic state.", "r2SCAN": 0.075, "PBEsol": 0.102, "RPBE": 0.07}, {"member": "Rh on a site of Ag", "r2SCAN": 0.063, "PBEsol": 0.076, "RPBE": 0.056}, {"member": "Pd on a site of Ag", "r2SCAN": 0.032, "PBEsol": 0.04, "RPBE": 0.029}, {"member": "Cd on a site of Ag", "r2SCAN": -0.017, "PBEsol": -0.027, "RPBE": -0.017}, {"member": "In on a site of Ag", "r2SCAN": -0.024, "PBEsol": -0.043, "RPBE": -0.023}, {"member": "Sn on a site of Ag", "r2SCAN": -0.044, "PBEsol": -0.065, "RPBE": -0.035}, {"member": "Sb on a site of Ag", "r2SCAN": -0.081, "PBEsol": -0.098, "RPBE": -0.058}, {"member": "Te on a site of Ag", "r2SCAN": -0.121, "PBEsol": -0.134, "RPBE": -0.09}, {"member": "La on a site of Ag", "r2SCAN": -0.16, "PBEsol": -0.173, "RPBE": -0.133, "r2SCAN in VASP": -0.161}, {"member": "Hf on a site of Ag", "r2SCAN": 0.02, "PBEsol": 0.016, "RPBE": 0.025}, {"member": "Ta on a site of Ag", "r2SCAN": 0.077, "PBEsol": 0.078, "RPBE": 0.075}, {"member": "W on a site of Ag", "note": "In PBEsol the largest moments at the main sites are 0, 0, 0 and 0 μB, unlike r²SCAN's, so its energies are of another magnetic state.", "r2SCAN": 0.061, "PBEsol": 0.12, "RPBE": 0.072}, {"member": "Re on a site of Ag", "note": "In PBEsol the largest moments at the main sites are 0, 0.47, 0 and 0 μB, unlike r²SCAN's, so its energies are of another magnetic state.", "r2SCAN": 0.072, "PBEsol": 0.129, "RPBE": 0.076}, {"member": "Os on a site of Ag", "note": "In PBEsol the largest moments at the main sites are 0, 0, 0 and 0 μB, unlike r²SCAN's, so its energies are of another magnetic state. In RPBE the largest moments at the main sites are 0, 0.27, 0 and 0 μB, unlike r²SCAN's, so its energies are of another magnetic state.", "r2SCAN": 0.092, "PBEsol": 0.117, "RPBE": 0.098}, {"member": "Ir on a site of Ag", "r2SCAN": 0.077, "PBEsol": 0.088, "RPBE": 0.069}, {"member": "Pt on a site of Ag", "r2SCAN": 0.04, "PBEsol": 0.048, "RPBE": 0.037}, {"member": "Au on a site of Ag", "r2SCAN": 0.0, "PBEsol": 0.001, "RPBE": 0.001}, {"member": "Pb on a site of Ag", "r2SCAN": -0.076, "PBEsol": -0.098, "RPBE": -0.065}, {"member": "Bi on a site of Ag", "r2SCAN": -0.105, "PBEsol": -0.126, "RPBE": -0.08}], "agreement": {"margin": 0.01, "all methods": {"on_each_member's_sign": {"agree": 36, "disagree": 0, "too_close_to_tell": 8}, "on_each_pair's_order": {"agree": 806, "disagree": 10, "too_close_to_tell": 130}}, "PBEsol against r2SCAN": {"on_each_member's_sign": {"agree": 36, "disagree": 0, "too_close_to_tell": 8}, "on_each_pair's_order": {"agree": 823, "disagree": 10, "too_close_to_tell": 113}, "mean_difference": 0.00166, "mean_absolute_difference_as_percent_of_the_mean_size": 34.4, "mean_absolute_difference_in_changes_between_members_as_percent_of_their_mean_size": 33.8}, "RPBE against r2SCAN": {"on_each_member's_sign": {"agree": 36, "disagree": 0, "too_close_to_tell": 8}, "on_each_pair's_order": {"agree": 822, "disagree": 0, "too_close_to_tell": 124}, "mean_difference": 0.00518, "mean_absolute_difference_as_percent_of_the_mean_size": 17.9, "mean_absolute_difference_in_changes_between_members_as_percent_of_their_mean_size": 16.9}, "r2SCAN in VASP against r2SCAN": {"on_each_member's_sign": {"agree": 2, "disagree": 0}, "on_each_pair's_order": {"agree": 1, "disagree": 0}, "mean_difference": -0.0005, "mean_absolute_difference_as_percent_of_the_mean_size": 0.6, "mean_absolute_difference_in_changes_between_members_as_percent_of_their_mean_size": 0.7}}}, {"quantity": "the segregation energy on the next site, 3.6 Å from the fault's middle, in eV", "methods_and_checks": ["Each energy is against a site far from the fault, and is negative where the fault binds the guest. r²SCAN relaxed a member in our DFT code, with plane waves and PAW, and any other functional is a single point on that structure, scaled to its own volume but for HSE06 and TASK. These segregation energies haven't been checked against measurements."], "members": [{"member": "a vacancy of Ag", "r2SCAN": -0.002, "PBEsol": 0.001, "RPBE": -0.002}, {"member": "Li on a site of Ag", "r2SCAN": -0.001, "PBEsol": -0.001, "RPBE": -0.002}, {"member": "Be on a site of Ag", "r2SCAN": 0.006, "PBEsol": 0.0, "RPBE": 0.003}, {"member": "Mg on a site of Ag", "r2SCAN": 0.0, "PBEsol": -0.004, "RPBE": -0.001}, {"member": "Al on a site of Ag", "r2SCAN": 0.007, "PBEsol": -0.002, "RPBE": 0.005}, {"member": "Si on a site of Ag", "r2SCAN": 0.004, "PBEsol": -0.007, "RPBE": 0.004}, {"member": "P on a site of Ag", "r2SCAN": -0.002, "PBEsol": -0.013, "RPBE": 0.002}, {"member": "S on a site of Ag", "r2SCAN": -0.008, "PBEsol": -0.018, "RPBE": -0.003}, {"member": "Ca on a site of Ag", "r2SCAN": -0.015, "PBEsol": -0.015, "RPBE": -0.015}, {"member": "Sc on a site of Ag", "r2SCAN": -0.003, "PBEsol": -0.001, "RPBE": -0.005}, {"member": "Ti on a site of Ag", "note": "In PBEsol the largest moments at the main sites are 0.56, 0.68, 0.58 and 0.57 μB, unlike r²SCAN's, so its energies are of another magnetic state.", "r2SCAN": 0.004, "PBEsol": 0.011, "RPBE": 0.003}, {"member": "V on a site of Ag", "r2SCAN": 0.005, "PBEsol": 0.009, "RPBE": 0.003}, {"member": "Cr on a site of Ag", "r2SCAN": 0.0, "PBEsol": 0.002, "RPBE": 0.0}, {"member": "Mn on a site of Ag", "r2SCAN": 0.001, "PBEsol": 0.002, "RPBE": 0.0}, {"member": "Fe on a site of Ag", "r2SCAN": 0.003, "PBEsol": 0.009, "RPBE": 0.001}, {"member": "Co on a site of Ag", "r2SCAN": 0.003, "PBEsol": 0.011, "RPBE": 0.002}, {"member": "Ni on a site of Ag", "r2SCAN": 0.005, "PBEsol": 0.008, "RPBE": 0.003}, {"member": "Cu on a site of Ag", "r2SCAN": 0.002, "PBEsol": 0.001, "RPBE": 0.001}, {"member": "Zn on a site of Ag", "r2SCAN": 0.004, "PBEsol": -0.001, "RPBE": 0.002}, {"member": "Ga on a site of Ag", "r2SCAN": 0.007, "PBEsol": -0.001, "RPBE": 0.005, "r2SCAN in VASP": 0.007}, {"member": "As on a site of Ag", "r2SCAN": -0.002, "PBEsol": -0.013, "RPBE": 0.002}, {"member": "Se on a site of Ag", "r2SCAN": -0.009, "PBEsol": -0.02, "RPBE": -0.004}, {"member": "Zr on a site of Ag", "r2SCAN": 0.002, "PBEsol": 0.006, "RPBE": 0.0}, {"member": "Nb on a site of Ag", "note": "In PBEsol the largest moments at the main sites are 0, 0, 0 and 0 μB, unlike r²SCAN's, so its energies are of another magnetic state.", "r2SCAN": 0.01, "PBEsol": 0.02, "RPBE": 0.007}, {"member": "Mo on a site of Ag", "note": "In PBEsol the largest moments at the main sites are 1.71, 1.95, 1.76 and 1.71 μB, unlike r²SCAN's, so its energies are of another magnetic state.", "r2SCAN": 0.004, "PBEsol": 0.017, "RPBE": 0.003}, {"member": "Ru on a site of Ag", "note": "In PBEsol the largest moments at the main sites are 0, 0, 0 and 0 μB, unlike r²SCAN's, so its energies are of another magnetic state.", "r2SCAN": 0.011, "PBEsol": 0.023, "RPBE": 0.011}, {"member": "Rh on a site of Ag", "r2SCAN": 0.01, "PBEsol": 0.016, "RPBE": 0.007}, {"member": "Pd on a site of Ag", "r2SCAN": 0.004, "PBEsol": 0.008, "RPBE": 0.003}, {"member": "Cd on a site of Ag", "r2SCAN": 0.001, "PBEsol": -0.004, "RPBE": 0.0}, {"member": "In on a site of Ag", "r2SCAN": 0.004, "PBEsol": -0.005, "RPBE": 0.003}, {"member": "Sn on a site of Ag", "r2SCAN": 0.001, "PBEsol": -0.01, "RPBE": 0.002}, {"member": "Sb on a site of Ag", "r2SCAN": -0.007, "PBEsol": -0.018, "RPBE": -0.002}, {"member": "Te on a site of Ag", "r2SCAN": -0.015, "PBEsol": -0.026, "RPBE": -0.008}, {"member": "La on a site of Ag", "r2SCAN": -0.029, "PBEsol": -0.029, "RPBE": -0.025, "r2SCAN in VASP": -0.03}, {"member": "Hf on a site of Ag", "r2SCAN": 0.002, "PBEsol": 0.004, "RPBE": -0.001}, {"member": "Ta on a site of Ag", "r2SCAN": 0.015, "PBEsol": 0.018, "RPBE": 0.009}, {"member": "W on a site of Ag", "note": "In PBEsol the largest moments at the main sites are 0, 0, 0 and 0 μB, unlike r²SCAN's, so its energies are of another magnetic state.", "r2SCAN": 0.011, "PBEsol": 0.026, "RPBE": 0.008}, {"member": "Re on a site of Ag", "note": "In PBEsol the largest moments at the main sites are 0, 0.47, 0 and 0 μB, unlike r²SCAN's, so its energies are of another magnetic state.", "r2SCAN": 0.013, "PBEsol": 0.028, "RPBE": 0.01}, {"member": "Os on a site of Ag", "note": "In PBEsol the largest moments at the main sites are 0, 0, 0 and 0 μB, unlike r²SCAN's, so its energies are of another magnetic state. In RPBE the largest moments at the main sites are 0, 0.27, 0 and 0 μB, unlike r²SCAN's, so its energies are of another magnetic state.", "r2SCAN": 0.019, "PBEsol": 0.025, "RPBE": 0.015}, {"member": "Ir on a site of Ag", "r2SCAN": 0.014, "PBEsol": 0.019, "RPBE": 0.01}, {"member": "Pt on a site of Ag", "r2SCAN": 0.007, "PBEsol": 0.01, "RPBE": 0.006}, {"member": "Au on a site of Ag", "r2SCAN": 0.002, "PBEsol": 0.002, "RPBE": 0.002}, {"member": "Pb on a site of Ag", "r2SCAN": -0.002, "PBEsol": -0.012, "RPBE": 0.0}, {"member": "Bi on a site of Ag", "r2SCAN": -0.009, "PBEsol": -0.02, "RPBE": -0.004}], "agreement": {"margin": 0.01, "all methods": {"on_each_member's_sign": {"agree": 4, "disagree": 0, "too_close_to_tell": 40}, "on_each_pair's_order": {"agree": 162, "disagree": 0, "too_close_to_tell": 784}}, "PBEsol against r2SCAN": {"on_each_member's_sign": {"agree": 9, "disagree": 0, "too_close_to_tell": 35}, "on_each_pair's_order": {"agree": 306, "disagree": 0, "too_close_to_tell": 640}, "mean_difference": -0.000477, "mean_absolute_difference_as_percent_of_the_mean_size": null, "mean_absolute_difference_in_changes_between_members_as_percent_of_their_mean_size": null}, "RPBE against r2SCAN": {"on_each_member's_sign": {"agree": 4, "disagree": 0, "too_close_to_tell": 40}, "on_each_pair's_order": {"agree": 172, "disagree": 0, "too_close_to_tell": 774}, "mean_difference": -0.000386, "mean_absolute_difference_as_percent_of_the_mean_size": null, "mean_absolute_difference_in_changes_between_members_as_percent_of_their_mean_size": null}, "r2SCAN in VASP against r2SCAN": {"on_each_member's_sign": {"agree": 1, "disagree": 0, "too_close_to_tell": 1}, "on_each_pair's_order": {"agree": 1, "disagree": 0}, "mean_difference": -0.0005, "mean_absolute_difference_as_percent_of_the_mean_size": 2.8, "mean_absolute_difference_in_changes_between_members_as_percent_of_their_mean_size": 2.8}}}]}